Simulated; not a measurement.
{"material": "amorphous Si₃₈Y₃₃Sr₂₀Ti₉ oxide", "family": "silicate, aluminate and oxynitride glasses", "design": {"Al": 0, "Mg": 0, "Sr": 20, "La": 0, "Y": 33, "Sc": 0, "Ta": 0, "Ti": 9, "nitrogen": 0}, "nominal_atomic_percent": {"Si": 14.42, "Y": 12.52, "Sr": 7.59, "Ti": 3.42, "O": 62.05}, "method": "One small cell of this glass, which a learned potential quenched from the melt. r²SCAN in the DFT code relaxed the atoms without spin, in a cell whose volume the potential had set, and HSE06 was run on the result. A gap lies between a cell's highest filled and lowest empty levels at Γ, so tail and defect states count. The formation energy is from the elements' crystals and O₂ and N₂ molecules, with no correction. The quench is many orders of magnitude faster than any real melt's, and the glass has no hydrogen or pores, so a deposited film may be denser or lighter. This composition may crystallise or unmix when it is really melted.", "check_against_measurements": "None of these values has been checked against measurements.", "atoms_in_the_cell": {"O": 49, "Si": 11, "Sr": 6, "Ti": 3, "Y": 10}, "shows_crystalline_order": false, "formation_energy_ev_per_atom": -3.346, "r2scan_gap_ev": 3.512, "hse06_gap_ev": 4.821, "relaxation": {"converged": true, "steps": 7, "energy_change_ev": -0.124, "largest_force_left_ev_per_angstrom": 0.045}, "structure_from_the_learned_potential": {"cubic_cell_side_angstrom": 10.377, "positions_angstrom": {"O": [[4.632, 0.804, 1.424], [7.865, 3.116, 5.013], [3.57, 8.441, 0.233], [9.379, 6.732, 5.471], [9.275, 5.124, 7.405], [2.505, 6.92, 4.34], [1.43, 8.405, 6.359], [1.055, 9.699, 8.854], [3.594, 4.106, 7.861], [1.137, 3.453, 8.66], [0.023, 1.876, 4.398], [8.169, 1.14, 2.164], [2.284, 0.447, 3.343], [2.389, 1.724, 7.249], [5.146, 2.756, 6.266], [1.683, 4.038, 6.067], [8.774, 3.89, 2.105], [4.134, 6.738, 8.536], [1.239, 8.084, 1.945], [3.538, 2.777, 3.469], [0.327, 0.857, 1.814], [8.339, 6.304, 10.075], [3.697, 5.443, 2.179], [4.552, 9.345, 3.153], [3.638, 2.391, 10.108], [10.013, 7.614, 8.093], [7.538, 7.27, 7.253], [0.417, 5.221, 0.933], [4.41, 5.313, 5.705], [6.305, 2.705, 0.752], [0.487, 4.77, 3.624], [6.117, 1.74, 3.455], [5.15, 8.015, 5.434], [4.643, 0.281, 5.182], [3.966, 9.199, 7.949], [6.2, 4.572, 2.853], [6.993, 0.896, 6.563], [5.692, 7.066, 2.326], [5.681, 0.93, 9.257], [9.724, 10.028, 6.984], [6.327, 4.454, 7.535], [8.944, 2.567, 7.363], [10.121, 9.806, 3.932], [6.97, 9.33, 4.154], [9.399, 1.466, 10.022], [5.404, 5.274, 0.283], [8.838, 9.48, 0.635], [5.963, 8.339, 9.561], [9.278, 6.576, 2.603]], "Si": [[5.383, 9.329, 4.56], [5.072, 1.78, 0.152], [9.043, 6.675, 7.085], [0.461, 8.942, 7.527], [9.252, 0.647, 1.044], [0.69, 0.701, 3.466], [4.866, 4.247, 6.815], [5.339, 5.548, 1.855], [2.198, 3.334, 7.439], [4.361, 8.236, 9.212], [9.906, 5.067, 2.313]], "Sr": [[2.904, 4.678, 10.248], [6.975, 6.58, 4.506], [7.632, 9.712, 8.398], [6.397, 9.315, 1.512], [2.345, 0.152, 0.55], [9.237, 4.033, 9.701]], "Ti": [[7.217, 2.706, 6.655], [7.072, 2.923, 2.407], [4.219, 1.179, 3.372]], "Y": [[3.322, 7.697, 2.381], [3.398, 7.367, 6.432], [9.9, 3.933, 5.51], [4.469, 0.878, 7.309], [9.926, 7.465, 0.571], [6.52, 6.216, 9.02], [0.229, 1.343, 8.163], [2.759, 4.66, 4.123], [0.432, 7.718, 4.086], [8.263, 0.693, 4.558]]}}, "structure_relaxed_by_dft": {"cubic_cell_side_angstrom": 10.377, "positions_angstrom": {"O": [[4.616, 0.778, 1.406], [7.868, 3.106, 5.022], [3.56, 8.416, 0.226], [9.404, 6.649, 5.487], [9.265, 5.12, 7.458], [2.506, 6.914, 4.344], [1.425, 8.422, 6.344], [1.065, 9.728, 8.816], [3.599, 4.086, 7.877], [1.135, 3.485, 8.674], [0.022, 1.882, 4.392], [8.183, 1.14, 2.166], [2.29, 0.443, 3.372], [2.346, 1.749, 7.246], [5.155, 2.747, 6.29], [1.68, 4.064, 6.086], [8.781, 3.91, 2.116], [4.109, 6.744, 8.517], [1.235, 8.104, 1.977], [3.554, 2.768, 3.417], [0.346, 0.861, 1.825], [8.345, 6.304, 10.092], [3.683, 5.454, 2.196], [4.572, 9.34, 3.14], [3.632, 2.369, 10.081], [10.031, 7.618, 8.085], [7.564, 7.274, 7.263], [0.416, 5.252, 0.944], [4.4, 5.306, 5.72], [6.279, 2.685, 0.751], [0.509, 4.79, 3.629], [6.11, 1.743, 3.423], [5.173, 8.033, 5.439], [4.64, 0.283, 5.17], [3.965, 9.217, 7.97], [6.17, 4.542, 2.839], [6.998, 0.896, 6.516], [5.703, 7.044, 2.315], [5.684, 0.936, 9.239], [9.705, 10.031, 6.976], [6.327, 4.466, 7.543], [8.934, 2.582, 7.351], [10.125, 9.809, 3.93], [6.978, 9.338, 4.161], [9.426, 1.484, 10.043], [5.383, 5.249, 0.286], [8.878, 9.493, 0.641], [5.954, 8.311, 9.564], [9.277, 6.576, 2.628]], "Si": [[5.388, 9.341, 4.548], [5.051, 1.752, 0.133], [9.053, 6.663, 7.098], [0.452, 8.954, 7.512], [9.275, 0.659, 1.056], [0.698, 0.706, 3.476], [4.871, 4.238, 6.833], [5.324, 5.534, 1.857], [2.187, 3.356, 7.456], [4.352, 8.22, 9.21], [9.917, 5.068, 2.325]], "Sr": [[2.926, 4.668, 10.264], [7.002, 6.6, 4.475], [7.579, 9.664, 8.317], [6.43, 9.3, 1.503], [2.317, 0.108, 0.543], [9.271, 4.055, 9.716]], "Ti": [[7.212, 2.683, 6.643], [7.043, 2.911, 2.385], [4.206, 1.176, 3.344]], "Y": [[3.327, 7.694, 2.391], [3.402, 7.391, 6.422], [9.892, 3.985, 5.544], [4.412, 0.893, 7.306], [9.916, 7.471, 0.6], [6.532, 6.204, 9.043], [0.201, 1.352, 8.161], [2.766, 4.67, 4.135], [0.438, 7.714, 4.087], [8.292, 0.704, 4.536]]}}, "run_times": ["a learned potential's quench at 7 K/ps in LAMMPS, 4 melts to a run, 4 runs (398 to 401 atoms): 2,452 to 2,539 s each on 4 vCPUs (Intel Xeon).", "a learned potential's quench of 6 small cells in LAMMPS (79 atoms): 199 s on 4 vCPUs (AMD EPYC).", "r²SCAN relaxation, 6 runs (79 to 82 atoms): 21 to 157 s each on 16 vCPUs (AMD EPYC, Intel Xeon).", "r²SCAN single point, 6 runs (79 to 82 atoms): 7 to 10 s each on 16 vCPUs (AMD EPYC).", "HSE06 single point, 6 runs (79 to 82 atoms): 13 to 31 s each on 16 vCPUs (AMD EPYC, Intel Xeon)."]}